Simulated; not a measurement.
{"material": "P6/mmm TaB₂(10-11) on F-43m ScNiBi(110)", "family": "metals on semiconductors and insulators", "design": {"substrate": "ScNiBi", "film": "TaB2", "fit": 1}, "method": "One abrupt interface between two stoichiometric slabs in vacuum, at 0 K, with the film strained to the substrate. Indices are on the axes of each space group's standard setting. Each crystal was relaxed beforehand in r²SCAN+rVV10 in VASP. The learned potential PET-MAD ranked its faces and endings, and with D3 chose the arrangement, and but for magnetic metals and some other magnets set the film's thinning and inner displacements and each slab's far face, which DFT holds as they are. r²SCAN+rVV10 in our DFT code (PAW, 480 eV, dipole correction) relaxed up to 6 Å on each side of the interface, and the same atoms of each slab alone, for up to three pairs of endings. The values are those of the pair with the highest work of separation less the cost of its two cuts, which is the potential's less what the bare slabs gain in DFT. Band edges are those of the unstrained bulk crystals in HSE06, plus any spin–orbit shift from r²SCAN in VASP, lined up by the atoms' potentials in each slab's middle, and followed to the interface along any field there.", "check_against_measurements": {"summary": "The barriers were compared with published measurements on 249 pairs, whatever face was measured and with a pair's two barriers related by its measured gap, and were 0.45 eV off for electrons and 0.53 for holes (root mean square), with the largest misses on wide gaps. Their differences between two substrates under one metal beat predicting none, though for electrons only narrowly without the gaps of over 5 eV, but those between two metals on one substrate didn't: they were 0.44 eV off against 0.38, though 70% of those measured at 0.2 eV or more had the right sign. The works were compared with those of 62 pairs, mostly from liquid drops on ceramics or glass and then raised by 28% (the median by which the solid metals' calculated surface energies exceed their liquids' measured surface tensions), and were 0.76 J/m² too high on average, most of all on nitrides, SiC and diamond, and their differences were worse than predicting none (1.04 against 0.54 J/m²). The dipole is unchecked. Where two metals' barriers were calculated to differ by 0.65 eV or more, the measured difference was typically a third of that, so a ranking of metals is the calculation's, and may not hold in real contacts. The 25 electron barriers that were calculated at 0.6 eV or less, with 1.5 eV or more for holes, were 0.5 eV too low on average. About a fifth of the library was added after this comparison: most of its magnets, ordered alloys and semimetals, every crystal of over 24 atoms, and those with Pr, Nd or a noble gas. Eleven electron barriers with those metals, seven of them Cr's, were then 0.77 eV off, or 0.43 without Cr on BN, which was 2.2 eV too low. Three more were stopped unfinished.", "properties": {"electron barrier": {"bar": "missed, with an error in a change of substrate of 0.63 eV, against a bar of 0.40 and 1.31 for predicting no change", "least_change_taken_as_resolved": "0.65 eV"}, "hole barrier": {"bar": "missed, with an error in a change of substrate of 0.80 eV, against a bar of 0.40 and 1.71 for predicting no change", "least_change_taken_as_resolved": "0.8 eV"}}, "failed": {"a barrier's change between two metals on one substrate": "an error of 0.44 eV, against a bar of 0.40 and 0.38 for predicting no change", "work of separation": "an error in a change of 1.04 J/m², against a bar of 0.45 and 0.54 for predicting no change"}}, "known_limit": "Against measurements of liquid metals on crystals with a gap, this method's works of separation did worse than predicting no change. They are those of ideal, clean faces, and can be many times the measured ones, above all on diamond, SiC and nitrides. Our DFT code often warns that a k-mesh, which is shifted off Γ, lacks the crystal's symmetry. For 107 bulk crystals with that warning, the HSE06 gaps were within 0.1 eV of VASP's. Its effect on the slabs is untested.", "warnings": ["Spin–orbit coupling may close or invert ScNiBi's gap, which these edges don't allow for, so they may be out by a few tenths of an eV.", "Nothing tests how far the two crystals would react in time, or whether this interface could be grown. Other faces, endings or oxygen contents can give very different values."], "substrate": {"formula": "ScNiBi", "space_group": "F-43m", "lattice_lengths_A": [6.195, 6.195, 6.195], "face": "(110)", "cells_in_the_ending": 1, "outer_planes_before_relaxing": "ScNiBi, ScNiBi at 2.2 Å", "on_the_relaxed_bare_face": "each element's outermost atom lies at a depth of 0.0 Å for Bi, 0.4 Å for Sc and 0.4 Å for Ni", "hse06_gap_eV": 0.2, "r2scan_rvv10_gap_without_spin_orbit_coupling_eV": 0.26, "spin_orbit_coupling_included": true, "bare_ionisation_energy_eV": 3.84, "bare_electron_affinity_eV": 3.63}, "film": {"formula": "TaB2", "space_group": "P6/mmm", "lattice_lengths_A": [3.082, 3.082, 3.31], "face": "(10-11)", "cells_in_the_ending": 1, "outer_planes_before_relaxing": "B, Ta at 0.3 Å, B at 0.7 Å, B at 2.1 Å", "on_the_relaxed_bare_face": "each element's outermost atom lies at a depth of 0.0 Å for B and 0.4 Å for Ta", "note": "The lattice lengths are the unstrained crystal's, and the bare levels the strained film's.", "bare_work_function_eV": 4.53}, "fit": "4 cells of TaB₂(10-11) on 2 of ScNiBi(110), with [1-210] along [001], in 54.3 Å² and 138 atoms; the film is strained by +3.0% and +0.5% in the plane and −0.3% along its normal", "values": {"electron_barrier_eV": 0.18, "hole_barrier_eV": 0.02, "work_of_separation_J_per_m2": 2.27, "shortest_distance_across_A": 2.06, "interface_dipole_eV": 0.71}, "standard_errors": {}, "definitions": {"electron_barrier_eV": "The substrate's conduction edge less the Fermi level.", "hole_barrier_eV": "The Fermi level less the substrate's valence edge.", "work_of_separation_J_per_m2": "The energy to part the interface into two relaxed slabs, with the film still strained.", "shortest_distance_across_A": "The shortest distance between an atom of the substrate and one of the film.", "interface_dipole_eV": "How far joining raises the film's levels against the substrate's, from where a common vacuum level puts them."}, "search": ["the learned potential PET-MAD, with D3's dispersion, relaxed 32 placings, and has a work of separation of 2.63 J/m² for this one", "ScNiBi ends, before relaxing and in one cell of its face, in ScNiBi, ScNiBi at 2.2 Å", "TaB₂ ends, before relaxing and in one cell of its face, in B, Ta at 0.3 Å, B at 0.7 Å, B at 2.1 Å"], "other_endings": [], "bonding": "shortest distance across 2.06 Å (B–Ni, the film's atom first); contacts within 1.17 times their covalent radii and 0.7 Å of both atoms' shortest: B–Ni 3.7 per nm² at 2.06–2.14 Å, B–Sc 7.4 per nm² at 2.43–2.65 Å, Ta–Ni 3.7 per nm² at 2.63–2.73 Å, B–Bi 1.8 per nm² at 2.69 Å, Ta–Sc 3.7 per nm² at 2.99–3.05 Å, Ta–Bi 3.7 per nm² at 3.05–3.23 Å", "structure": {"cell_A": [[0.0, 6.195, 0.0], [-8.761, 0.0, 0.0], [0.0, 0.0, 50.4]], "symbols": "Sc Ni Bi Sc Ni Bi Sc Ni Bi Sc Ni Bi Sc Ni Bi Sc Ni Bi Sc Ni Bi Sc Ni Bi Sc Ni Bi Sc Ni Bi Sc Ni Bi Sc Ni Bi Sc Ni Bi Sc Ni Bi Sc Ni Bi Sc Ni Bi Sc Ni Bi Sc Ni Bi Sc Ni Bi Sc Ni Bi Sc Ni Bi Sc Ni Bi B Ta B B Ta B B Ta B B Ta B B Ta B B Ta B B Ta B B Ta B B Ta B B Ta B B Ta B B Ta B B Ta B B Ta B B Ta B B Ta B B Ta B B Ta B B Ta B B Ta B B Ta B B Ta B B Ta B B Ta B", "substrate_atoms": 66, "positions_from_the_learned_potential_A": [[-4.38, 0.11, 7.94], [-2.19, 1.65, 8.01], [-8.76, 3.16, 7.64], [-2.19, 3.09, 9.96], [-4.38, 4.64, 10.0], [-2.19, 6.18, 10.04], [-4.38, 0.0, 12.21], [-2.19, 1.55, 12.21], [-4.38, 3.1, 12.19], [-2.19, 3.1, 14.38], [-4.38, 4.65, 14.38], [-2.19, 0.0, 14.38], [-0.0, 0.0, 16.57], [-2.19, 1.55, 16.57], [-4.38, 3.1, 16.57], [-2.19, 3.1, 18.76], [-0.0, 4.65, 18.76], [-2.19, 0.0, 18.76], [-4.38, 0.0, 20.95], [-2.19, 1.55, 20.95], [-0.0, 3.1, 20.95], [-2.19, 3.1, 23.14], [-4.38, 4.65, 23.14], [-2.19, 0.0, 23.14], [-4.39, 6.19, 25.35], [-2.19, 1.54, 25.34], [-4.35, 3.09, 25.29], [-2.13, 3.16, 27.52], [-4.39, 4.62, 27.44], [-2.25, 0.05, 27.59], [-4.5, 5.73, 29.9], [-2.13, 2.06, 30.04], [-4.48, 2.82, 29.47], [-0.0, 0.11, 7.94], [-6.57, 1.65, 8.01], [-4.38, 3.16, 7.64], [-6.57, 3.09, 9.96], [-8.76, 4.64, 10.0], [-6.57, 6.18, 10.04], [-8.76, 0.0, 12.21], [-6.57, 1.55, 12.21], [-8.76, 3.1, 12.19], [-6.57, 3.1, 14.38], [0.0, 4.65, 14.38], [-6.57, 0.0, 14.38], [-4.38, 0.0, 16.57], [-6.57, 1.55, 16.57], [0.0, 3.1, 16.57], [-6.57, 3.1, 18.76], [-4.38, 4.65, 18.76], [-6.57, 0.0, 18.76], [0.0, 0.0, 20.95], [-6.57, 1.55, 20.95], [-4.38, 3.1, 20.95], [-6.57, 3.1, 23.14], [0.0, 4.65, 23.14], [-6.57, 0.0, 23.14], [-0.01, 0.01, 25.35], [-6.56, 1.54, 25.31], [-0.02, 3.1, 25.3], [-6.56, 3.08, 27.36], [-0.02, 4.74, 27.41], [-6.6, 6.19, 27.58], [-0.31, 0.27, 29.91], [-6.58, 1.13, 30.0], [-8.52, 3.26, 29.58], [-0.54, 2.24, 42.76], [-7.47, 0.69, 42.37], [-1.2, 0.69, 42.42], [-2.34, 0.69, 40.74], [-0.47, 2.23, 40.39], [-2.95, 2.24, 40.06], [-8.5, 0.69, 38.68], [-2.22, 0.69, 38.34], [-0.31, 2.24, 37.99], [-1.46, 2.24, 36.61], [-8.31, 0.68, 36.27], [-2.02, 0.69, 35.93], [-7.56, 2.24, 34.55], [-1.28, 2.23, 34.2], [-8.14, 0.68, 33.85], [-0.52, 0.66, 32.43], [-7.42, 2.25, 32.21], [-1.14, 2.2, 31.8], [-4.92, 3.78, 42.76], [-3.09, 2.24, 42.37], [-5.58, 2.24, 42.42], [-6.72, 2.24, 40.74], [-4.85, 3.78, 40.39], [-7.33, 3.78, 40.06], [-4.12, 2.24, 38.68], [-6.6, 2.23, 38.34], [-4.69, 3.78, 37.99], [-5.84, 3.78, 36.61], [-3.93, 2.24, 36.27], [-6.4, 2.23, 35.92], [-3.18, 3.78, 34.55], [-5.65, 3.8, 34.2], [-3.78, 2.24, 33.87], [-4.92, 2.26, 32.45], [-3.04, 3.78, 32.19], [-5.5, 3.81, 31.78], [-0.54, 5.33, 42.76], [-7.47, 3.78, 42.37], [-1.2, 3.78, 42.42], [-2.34, 3.79, 40.74], [-0.47, 5.33, 40.39], [-2.95, 5.33, 40.06], [-8.5, 3.78, 38.68], [-2.22, 3.78, 38.34], [-0.31, 5.33, 37.99], [-1.46, 5.33, 36.61], [-8.3, 3.79, 36.27], [-2.03, 3.78, 35.93], [-7.56, 5.33, 34.53], [-1.28, 5.32, 34.22], [-8.16, 3.78, 33.86], [-0.56, 3.77, 32.44], [-7.39, 5.31, 32.15], [-1.14, 5.31, 31.89], [-4.92, 0.69, 42.76], [-3.09, 5.33, 42.37], [-5.58, 5.33, 42.42], [-6.72, 5.33, 40.74], [-4.85, 0.69, 40.39], [-7.33, 0.69, 40.06], [-4.12, 5.33, 38.68], [-6.6, 5.33, 38.34], [-4.69, 0.69, 37.99], [-5.84, 0.69, 36.61], [-3.92, 5.33, 36.27], [-6.4, 5.34, 35.92], [-3.18, 0.69, 34.56], [-5.65, 0.69, 34.18], [-3.77, 5.34, 33.86], [-4.9, 5.35, 32.38], [-2.99, 0.68, 32.23], [-5.5, 0.74, 31.77]], "relaxed_positions_A": [[-4.38, 0.11, 7.94], [-2.19, 1.65, 8.01], [-8.76, 3.16, 7.64], [-2.19, 3.09, 9.96], [-4.38, 4.64, 10.0], [-2.19, 6.18, 10.04], [-4.38, 0.0, 12.21], [-2.19, 1.55, 12.21], [-4.38, 3.1, 12.19], [-2.19, 3.1, 14.38], [-4.38, 4.65, 14.38], [-2.19, 0.0, 14.38], [0.0, 0.0, 16.57], [-2.19, 1.55, 16.57], [-4.38, 3.1, 16.57], [-2.19, 3.1, 18.76], [0.0, 4.65, 18.76], [-2.19, 0.0, 18.76], [-4.38, 0.0, 20.95], [-2.19, 1.55, 20.95], [0.0, 3.1, 20.95], [-2.19, 3.1, 23.14], [-4.38, 4.65, 23.14], [-2.19, 0.0, 23.14], [-4.4, 6.21, 25.34], [-2.19, 1.55, 25.34], [-4.36, 3.1, 25.3], [-2.15, 3.17, 27.53], [-4.39, 4.66, 27.46], [-2.22, 0.07, 27.57], [-4.42, 5.91, 29.83], [-2.18, 1.98, 30.03], [-4.49, 2.92, 29.48], [-0.0, 0.11, 7.94], [-6.57, 1.65, 8.01], [-4.38, 3.16, 7.64], [-6.57, 3.09, 9.96], [-8.76, 4.64, 10.0], [-6.57, 6.18, 10.04], [-8.76, 0.0, 12.21], [-6.57, 1.55, 12.21], [-8.76, 3.1, 12.19], [-6.57, 3.1, 14.38], [0.0, 4.65, 14.38], [-6.57, 0.0, 14.38], [-4.38, 0.0, 16.57], [-6.57, 1.55, 16.57], [0.0, 3.1, 16.57], [-6.57, 3.1, 18.76], [-4.38, 4.65, 18.76], [-6.57, 0.0, 18.76], [0.0, 0.0, 20.95], [-6.57, 1.55, 20.95], [-4.38, 3.1, 20.95], [-6.57, 3.1, 23.14], [0.0, 4.65, 23.14], [-6.57, 0.0, 23.14], [-0.0, 0.01, 25.34], [-6.57, 1.56, 25.31], [-0.02, 3.1, 25.3], [-6.56, 3.11, 27.37], [-0.02, 4.71, 27.42], [-6.61, 6.2, 27.58], [-0.32, 0.22, 29.95], [-6.58, 1.19, 30.0], [-8.53, 3.23, 29.58], [-0.5, 2.21, 42.81], [-7.44, 0.66, 42.41], [-1.16, 0.66, 42.46], [-2.3, 0.66, 40.78], [-0.43, 2.21, 40.43], [-2.91, 2.21, 40.1], [-8.46, 0.66, 38.72], [-2.18, 0.66, 38.38], [-0.27, 2.21, 38.03], [-1.42, 2.21, 36.65], [-8.28, 0.66, 36.32], [-2.0, 0.67, 35.97], [-7.56, 2.21, 34.6], [-1.25, 2.22, 34.26], [-8.12, 0.66, 33.88], [-0.53, 0.64, 32.46], [-7.43, 2.23, 32.25], [-1.13, 2.16, 31.79], [-4.88, 3.76, 42.81], [-3.06, 2.21, 42.41], [-5.54, 2.21, 42.46], [-6.69, 2.21, 40.78], [-4.81, 3.76, 40.43], [-7.29, 3.76, 40.1], [-4.08, 2.21, 38.72], [-6.56, 2.21, 38.38], [-4.65, 3.76, 38.03], [-5.8, 3.76, 36.65], [-3.92, 2.21, 36.32], [-6.38, 2.21, 35.96], [-3.18, 3.76, 34.59], [-5.65, 3.77, 34.27], [-3.76, 2.22, 33.91], [-4.91, 2.23, 32.48], [-3.04, 3.75, 32.25], [-5.48, 3.78, 31.82], [-0.5, 5.31, 42.81], [-7.44, 3.76, 42.41], [-1.16, 3.76, 42.46], [-2.3, 3.76, 40.78], [-0.43, 5.31, 40.43], [-2.91, 5.31, 40.1], [-8.46, 3.76, 38.72], [-2.18, 3.76, 38.38], [-0.27, 5.31, 38.03], [-1.42, 5.31, 36.65], [-8.29, 3.76, 36.33], [-2.0, 3.76, 35.97], [-7.55, 5.31, 34.56], [-1.28, 5.3, 34.27], [-8.15, 3.76, 33.91], [-0.56, 3.74, 32.49], [-7.37, 5.27, 32.2], [-1.12, 5.28, 31.94], [-4.88, 0.66, 42.81], [-3.06, 5.31, 42.41], [-5.54, 5.31, 42.46], [-6.69, 5.31, 40.78], [-4.81, 0.66, 40.43], [-7.29, 0.66, 40.1], [-4.08, 5.31, 38.72], [-6.56, 5.31, 38.38], [-4.65, 0.66, 38.03], [-5.8, 0.66, 36.65], [-3.91, 5.32, 36.32], [-6.38, 5.31, 35.96], [-3.17, 0.67, 34.58], [-5.65, 0.66, 34.22], [-3.77, 5.31, 33.9], [-4.9, 5.34, 32.38], [-2.99, 0.66, 32.28], [-5.49, 0.72, 31.79]], "largest_force_eV_per_A": 0.028}, "run_times": ["structure search with the learned potential PET-MAD and D3 (138 atoms): 189 s on 16 vCPUs (AMD EPYC).", "r²SCAN+rVV10 potentials and edges of a bulk crystal in our DFT code (3 atoms): 10 s on 16 vCPUs (AMD EPYC).", "HSE06 band edges of a bulk crystal in our DFT code (3 atoms): 7 s on 16 vCPUs (AMD EPYC).", "r²SCAN+rVV10 relaxation of a slab in our DFT code, 3 runs (66 to 138 atoms): 90 to 442 s each on 16 vCPUs (Intel Xeon).", "r²SCAN+rVV10 single point of a slab in our DFT code, 3 runs (66 to 138 atoms): 77 to 446 s each on 16 vCPUs (Intel Xeon)."]}